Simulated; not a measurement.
{"property": "how strain changes a point defect's energies", "host": "rutile GeO2", "formula": "GeO2", "defect": "Zr on a site of Ge", "symbol": "Zr_Ge", "method": "Plane-wave PAW DFT, in a supercell of 144 sites with one k-point away from Γ, Gaussian smearing of 0.01 eV and no symmetry, at 0 K and without vibrations, dispersion or spin–orbit coupling. Each charge starts from its own lowest site, structure and spin, which a search of many sites, rebonded shapes and random moves had found in r²SCAN and HSE06, without strain. HSE06 relaxed the atoms to 0.005 eV/Å without strain, and to 0.01 at each strain of the series. DD-r²SCAN and r²SCAN each moved the atoms again, without strain. Each method has its own lattice and elastic constants, and its cutoff's middle is 510 eV in HSE06, 570 eV in DD-r²SCAN and 570 eV in r²SCAN. DD-r²SCAN is a dielectric-dependent global hybrid on r²SCAN, whose 24.9% of exact exchange is the inverse of r²SCAN's optical permittivity. G₀W₀ gives only the slope of the host's gap, on r²SCAN's orbitals and lattice and among 4×4×4 k-points, and warned that its gap or screening isn't converged. Each relaxed cell was searched for lower electronic states. A strained one starts from the unstrained structure and magnetic order, so another form may come lower under strain. Dipoles come from the stress less the perfect supercell's, averaged over the defect's own symmetry.", "known_error": "Against measurements, and as a share of their mean size, HSE06 missed the volumes of 12 dopants in Si, Ge, GaAs and diamond by 20% on average, the pressure shifts of 16 levels in Si, Ge, GaAs and InP by 19%, and the traceless dipoles of 6 defects in Si and diamond by 26%, with every clear sign right. Most of those levels' shifts are largely the band's own. No other host was checked, and so no oxide or nitride.", "definitions": "Strain and stress are positive in tension. The conventional cell's a lies along x and its b in the plane of x and y, and tensors are listed as xx, yy, zz, yz, xz and xy. The elastic dipole is minus the formation energy's slope in the strain, with the atoms' chemical potentials fixed. The relaxation volume is that energy's slope in the pressure, where 1 Å³ is 6.24 meV/GPa. It's the crystal's change of volume at a fixed number of sites. An atom's listed neighbours are only its nearest, and may leave out bonds that are over about a tenth longer. Under biaxial strain the crystal is a film on the named plane with a free face, and under uniaxial stress a bar along the named direction with free sides, both by linear elasticity. The values hold only for the printed form and its copies under the host's symmetry. Any form on an unlike site or along an unlike bond wasn't strained, though it can lie close in energy and have slopes of the other sign.", "notes": [], "host_crystal": {"space_group": "P4_2/mnm", "a_b_c_Å": {"HSE06": [4.408, 4.408, 2.861], "DD-r²SCAN": [4.369, 4.369, 2.844], "r²SCAN": [4.412, 4.412, 2.87]}, "volume_per_atom_Å3": {"HSE06": 9.27, "DD-r²SCAN": 9.05, "r²SCAN": 9.31}, "bulk_modulus_GPa": {"HSE06": 244, "DD-r²SCAN": 274, "r²SCAN": 241}, "elastic_constants_in_HSE06_GPa": {"C11": 330, "C12": 179, "C13": 183, "C33": 603, "C44": 158, "C66": 261}, "band_gap_eV": {"HSE06": 3.85, "DD-r²SCAN": 5.43, "r²SCAN": 2.5}, "gap_under_pressure_meV_per_GPa": {"HSE06": 52.8, "DD-r²SCAN": 52.1, "r²SCAN": 51.4, "G₀W₀": 64.3}}, "states": [{"charge": 0, "net_spin_μB": 0, "structure_in_HSE06": {"point_group_within_0.1_Å": "mmm", "in_words": "One Zr has 6 O at 2.03 to 2.04 Å and 2 Ge at 2.94 Å, and lies on a site of Ge, which in the perfect crystal has 6 neighbours at a mean 1.89 Å.", "nearest_atoms_Å": ["Zr 0.00 0.00 0.00", "O -1.44 -1.44 0.00", "O 1.44 1.44 0.00", "O 0.90 -0.90 1.59", "O -0.90 0.90 -1.59", "O -0.90 0.90 1.59", "O 0.90 -0.90 -1.59", "Ge 0.00 0.00 -2.94", "Ge 0.00 0.00 2.94"]}, "Bader_charges_and_volumes_in_HSE06": "Zr +2.77 e and 9.2 Å³; the perfect host's Ge +2.64 e and 5.9 Å³; the perfect host's O -1.32 e and 11.0 Å³", "elastic_dipole_eV": {"HSE06": [15.2, 15.2, 23.1, 0.0, 0.0, 4.0], "DD-r²SCAN": [17.2, 17.2, 25.4, 0.0, 0.0, 4.5], "r²SCAN": [15.2, 15.2, 22.9, 0.0, 0.0, 4.2]}, "relaxation_volume_Å3": {"HSE06": 10.7, "DD-r²SCAN": 10.9, "r²SCAN": 10.9}, "slopes_of_the_formation_energy": {"meV_per_%_of_biaxial_strain": {"(0 0 1)": {"HSE06": -163, "DD-r²SCAN": -189, "r²SCAN": -165}}, "meV_per_%_of_strain_under_uniaxial_stress": {"[1 0 0]": {"HSE06": -45, "DD-r²SCAN": -50, "r²SCAN": -44}}}}], "agreement_of_the_methods": "Each of the defect's volumes and slopes has 3 methods. Of the 3 that aren't close to zero, they agree on every sign, and their range is a median 12% of the largest size.", "series_in_HSE06": {"hydrostatic_pressure": {"volume_change_%": [-1.5, 0.0, 1.5], "pressure_GPa": [3.84, 0.0, -3.49], "band_gap_eV": [4.052, 3.854, 3.665], "charge_0": {"change_in_formation_energy_meV": [252, 0, -238], "mean_distance_from_Zr_to_its_6_nearest_O_Å": [2.024, 2.032, 2.041]}}, "biaxial_strain_on_(0 0 1)": {"strain_%": [-2.0, -1.0, 0.0, 1.0, 2.0], "stress_GPa": [-8.97, -4.23, 0.0, 3.73, 6.98], "volume_change_per_unit_strain": 1.39, "band_gap_eV": [4.126, 3.977, 3.854, 3.756, 3.685], "charge_0": {"change_in_formation_energy_meV": [371, 174, 0, -150, -276], "mean_distance_from_Zr_to_its_6_nearest_O_Å": [2.02, 2.027, 2.032, 2.038, 2.044]}}, "uniaxial_stress_along_[1 0 0]": {"strain_%": [-1.0, 0.0, 1.0], "stress_GPa": [-2.19, 0.0, 2.19], "volume_change_per_unit_strain": 0.38, "band_gap_eV": [3.891, 3.854, 3.829], "charge_0": {"change_in_formation_energy_meV": [44, 0, -45], "mean_distance_from_Zr_to_its_6_nearest_O_Å": [2.031, 2.032, 2.034]}}}, "run_times": ["HSE06 relaxation and search for lower states of the perfect supercell, in the DFT code (144 atoms): 21 s on one H200.", "HSE06 relaxation and search for lower states, in the DFT code (144 atoms): 47 s on one H100.", "HSE06 relaxations and searches for lower states under strain of the perfect supercell, in the DFT code, 2 runs (144 atoms): 35 to 42 s each on one H200.", "HSE06 relaxations and searches for lower states under strain of the perfect supercell, in the DFT code (144 atoms): 75 s on one H100.", "HSE06 relaxations and searches for lower states under strain, in the DFT code (144 atoms): 144 s on one H100.", "DD-r²SCAN relaxation and search for lower states of the perfect supercell, in the DFT code (144 atoms): 28 s on one H200.", "DD-r²SCAN relaxation and search for lower states, in the DFT code (144 atoms): 36 s on one H100.", "r²SCAN relaxation and search for lower states of the perfect supercell, in the DFT code (144 atoms): 155 s on 8 vCPUs (Intel Xeon).", "r²SCAN relaxation and search for lower states, in the DFT code (144 atoms): 987 s on 8 vCPUs (Intel Xeon)."]}